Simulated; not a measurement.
{"formula": "LaMg4Pt", "space_group": "Pmma", "property": "Bader charges", "method": {"name": "r²SCAN, with Bader's analysis of the density", "program": "our DFT code", "known_error": "In our tests on over 100 crystals, our DFT code's and VASP's mean charges of an element differed by 0.01 e in the median, and by about 0.3 e at most, in perchlorates, where our DFT code's match a calculation with all the electrons."}, "notes": ["Sites are numbered by element in the order of the structure's list, and are given only where an element's atoms differ by 0.05 e or more.", "A Bader charge is not an oxidation state: in a salt it's usually smaller, and in an alloy it also counts how the atoms share the space.", "Our own script averages the atoms' charges, and gives any maximum of the density on a bond between two like atoms of a non-metal or metalloid to those atoms.", "Electrons between the atoms, as in an electride, count as an atom's unless the density has a maximum there.", "The values leave out spin–orbit coupling."], "structure": {"cell": {"a": 8.705, "b": 4.305, "c": 7.572}, "sites": [["La", "2e", 0.25, 0, 0.4051], ["Mg", "2a", 0, 0, 0], ["Mg", "2f", 0.25, 0.5, 0.039], ["Mg", "4j", 0.0648, 0.5, 0.7044], ["Pt", "2e", 0.25, 0, 0.7955]], "relaxed_in": "r²SCAN", "starting_structure": "a guess, made by putting other elements into a known structure and scaling its cell"}, "values": {"mean_charges_e": {"La": 1.09, "Mg": 0.8, "Pt": -4.31}, "charges_of_unlike_sites_e": {"Mg1": 1.29, "Mg2": 0.43, "Mg3": 0.75}, "mean_basin_volumes_Å3": {"La": 29.4, "Mg": 14.8, "Pt": 53.2}}, "ground_state": {"method": "r²SCAN", "program": "our DFT code", "energy_above_hull_meV_per_atom": 20, "magnetic_order": "none"}, "run_times": {"this_property": ["Our DFT code, r²SCAN single point with Bader charges (12 atoms, 320 k-points): 13 s on 16 vCPUs (AMD EPYC)."]}}